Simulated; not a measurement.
{"film": "amorphous In–Ga oxide (In:Ga = 1:5)", "defect": "an added N₂ molecule", "series": "N₂ molecules in amorphous In–Ga oxide (In:Ga = 1:5), from site to site", "method": "Plane-wave PAW DFT in our DFT code, at the one k-point (¼, ¼, ¼) and at the film's own fixed lattice. r²SCAN found the structures, with the middle of a smooth cutoff at 330 eV in the searches and then at 540 eV. HSE06, DD-PBE0 and HISS are single points at those structures, at 510 eV. DD-PBE0 has 1/ε∞ = 0.298 of exact exchange, by the film's calculated ε∞, and HISS is a double range-separated hybrid. An even number of electrons was relaxed without spin, and then tested for a lower magnetic state in r²SCAN, but not in the hybrids. \"HSE06, relaxed\" is no single point, but has each structure converged again in HSE06. At each charge DFT relaxed starting structures about the site. Where a first round of those gave a form of the wanted sort, with an even number of electrons, a learned potential proposed more. The lowest form of that sort was taken, which needn't be the lowest in the cell. Where hops were searched, it then settled, step by step, into any lower minimum that it reaches with its charge kept, either over less than 0.2 eV or, if that minimum is no hop away, by a way no higher than its lowest hop. The film wasn't annealed about it. Only whole, neutral N₂ was searched. The first starts lay within about 3.5 Å of the chosen O, and were followed wherever they relaxed to. No dispersion correction was added, which would lower a molecule's energy in the film. Its turning and rattling are treated as harmonic vibrations, which is crude in a wide void. A formation energy counts from the free molecule at rest. The edges are from a 2×2×2 mesh through Γ. Electrons that spread over more than a quarter of the atoms are the band's, and give no value. Atoms' charges and spins, lengths and harmonic wavenumbers are r²SCAN's, the last with all but the defect's own atoms held. A free energy adds the ideal gases, those atoms' modes and an O₂'s spin states, less the chosen O's three modes for each O of the film that those atoms include or replace, and no other change in the film's vibrations or edges. To see whether the glass itself had relaxed, each of r²SCAN's forms was undone and relaxed, which can miss a gain. A form one hop away wasn't, and may include one. It's the end of a hop that was recorded, and others may end lower. In, Ga and Zn count as bonded to O, F or N within 2.65, 2.35 and 2.5 Å, and to Cl within 0.35 more. Two anions are bonded within 2.1 Å, or 2.3 with Cl. A metal's count of O leaves out an added O₂. Its bond to O is broken or made if it passes that length by 0.15 Å on both sides. Coordinates are in Å from the middle of the defect's anions, or from the O that has most of a lone hole, as are a form's distances to the chosen site and to other forms. The film's change leaves out any atom that is added or taken out, with its bonds.", "film's_making": "The film is modelled by 8 cubic, periodic and stoichiometric cells of 180 atoms, with no surface and no hydrogen of their own. A learned potential cooled each from a melt, at 10 K/ps from 1,900 to 700 K, at no pressure. r²SCAN relaxed the cells to zero pressure, though a cube keeps a shear stress of about 1 GPa, and aged them: it put a vacancy (neutral, and +2) or a proton at each O, or a hydride beside each metal atom, relaxed, undid that and relaxed again, and kept any form that was over 0.04 eV lower with no O–O or metal–metal bond. A wider search can still find lower ones. A sputtered or ALD film isn't made so, and its structure may differ.", "known_errors": "At 30 sites of ten such defects in three compositions, r²SCAN's search was repeated with up to twice the starts and other random shakes. Of their 55 forms, 51 kept their energy within 0.05 eV. The other four differed by 0.3 to 0.5 eV (20 to 35% of r²SCAN's mean gap), two each way, so a search can miss a lower form. In cells four times as large, relaxed again in r²SCAN at the lower cutoff and with no new search, 55 formation energies moved by 0.13 eV, and 39 levels by 0.12 (root mean squares; both about 9% of that gap). Those of charged added O, of two holes and of two trapped electrons moved by up to 0.5. At the same structures, 16 r²SCAN levels differed in VASP by 0.04 eV, and 47 formation energies by 0.08 (root mean squares; 3 and 6% of that gap).", "lab_check": "No energy or level of this defect in an amorphous film was compared with a measurement, so those and their trends with composition are unchecked.", "cell": {"atoms": "In12 Ga60 O108", "side_Å": 13.13, "film's_density_g/cm³": 5.5}, "site": "cell 6, site 125, an O that was chosen beside its cell's widest void", "cell's_gap_eV": {"r²SCAN": 1.68, "HSE06": 2.79, "DD-PBE0": 3.98, "HISS": 3.78, "HSE06, relaxed": 2.84}, "charges": [{"charge": "0", "starting_structures": "27", "it_is": "an N₂ molecule", "bonds": ["N–N at 1.093 Å"], "its_anions": [{"atom": "N", "its_metals_(and_how_many_O_each_has)": "none", "Bader_charge_e": -0.02}, {"atom": "N", "its_metals_(and_how_many_O_each_has)": "none", "Bader_charge_e": -0.03}], "from_the_chosen_site_Å": 2.52, "film's_change": {"furthest_move": "In by 1.95 Å", "move_over_0.5_Å": "2 In, 15 O and 4 Ga", "bonds_broken": "4 In–O and 3 Ga–O", "bonds_made": "4 In–O and 6 Ga–O"}, "atoms_within_3.5_Å_xyz": "N -0.01 0.16 -0.52; N 0.01 -0.16 0.52; O -2.58 1.00 0.51; O 2.64 0.09 1.12; O 0.33 -2.47 -1.54; O -0.35 2.95 -0.41; O 2.51 -0.38 -1.89; Ga 0.17 -3.16 0.27; O -1.49 -2.65 0.99; Ga -2.08 2.39 -0.66; O -2.73 -1.44 -1.26; O -0.84 2.05 2.60; Ga -2.32 1.00 2.38", "its_own_atoms'_wavenumbers_cm⁻¹": [2406, 204, 197, 161, 139, 68], "formation_energy_eV": {"r²SCAN": 0.48, "HSE06": 0.8, "DD-PBE0": 0.76, "HISS": 0.69, "HSE06, relaxed": 0.8}, "to_add_for_a_free_energy_eV": {"against": "1 bar of N₂"}}], "notes": ["At charge 0, this is the form into which it settled while its hops were searched, 0.06 eV under the first search's lowest in r²SCAN.", "At charge 0, the film doesn't go back once the defect is undone, but in r²SCAN stays 0.17 eV over where it began."], "note_on_the_runs": "A run of rough relaxations has up to four, with the time of all and the steps of the longest.", "run_times": ["rough r²SCAN relaxations of a search, in our DFT code, 10 runs (180 to 182 atoms): 84 to 1,330 s each on 4 vCPUs (AMD EPYC, AMD EPYC 9755, Intel Xeon).", "relaxations with a learned potential, and not DFT (182 atoms): 7 s on one shared H100.", "r²SCAN relaxation and single point, in our DFT code, 4 runs (180 to 182 atoms): 163 to 296 s each on 8 vCPUs (AMD EPYC, Intel Xeon).", "single points in HSE06, DD-PBE0, HISS, with the search for lower states, in our DFT code, 3 runs (180 to 182 atoms): 42 to 50 s each on one H100.", "HSE06 relaxation and single point, in our DFT code, 3 runs (180 to 182 atoms): 24 to 40 s each on one H100.", "r²SCAN force constants by finite differences, in our DFT code, 3 runs (180 to 182 atoms): 285 to 708 s each on 8 vCPUs (AMD EPYC, AMD EPYC 9755).", "the molecule N₂ in each method, with its modes, in our DFT code (2 atoms): 297 s on 8 vCPUs (AMD EPYC).", "single points in r²SCAN, HSE06, DD-PBE0, HISS, with the search for lower states, in our DFT code (180 atoms): 153 s on one H100.", "single points in HSE06, with the search for lower states, in our DFT code (180 atoms): 43 s on one H100."]}